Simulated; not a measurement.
{"formula": "Fr2Rh3O4", "space_group": "Fmmm", "property": "plasma frequency and Fermi velocity", "method": {"name": "r²SCAN", "program": "The DFT code and BoltzTraP2 26.3.1", "known_error": "In our tests on 28 metals, its plasma frequencies missed the measured ones by 13% in the median and were mostly too high, most of all in the magnets Fe and FeSn, at 1.7 and 2.6 times the measured."}, "notes": ["BoltzTraP2 interpolated the bands from 476 irreducible k-points. The sums over the Fermi surface are at 300 K, without spin–orbit coupling. The plasma frequency is Drude's, unscreened. All electrons are taken to have one mean free path λ, which isn't calculated. Correlations that make electrons heavier are left out.", "The remaining notes are on the crystal's structure and ground state.", "Nearly all the compounds of Fr from which the hull is built are copies of like elements' compounds, so a missing competing phase is likelier than usual."], "caution": "Some of these results are doubtful; see the notes after them.", "structure": {"cell": {"a": 5.332, "b": 9.171, "c": 16.294}, "sites": [["Fr", "8i", 0, 0, 0.3487], ["Rh", "4a", 0, 0, 0], ["Rh", "8e", 0.25, 0.25, 0], ["O", "16m", 0, 0.167, 0.0815]], "relaxed_in": "r²SCAN", "starting_structure": "a guess, made by putting other elements into another crystal's structure, with its cell estimated from like compounds, by learned potentials and a fit to DFT's volumes"}, "values": {"plasma_frequency_eV": 2.79, "rms_fermi_velocity_1e5_m_per_s": 5.15, "resistivity_times_mean_free_path_1e-16_ohm_m2": 33.0, "lowest_plasma_frequency_eV": 0.03, "highest_plasma_frequency_eV": 3.43, "resistivity_times_mean_free_path_along_best_axis_1e-16_ohm_m2": 21.8, "resistivity_times_mean_free_path_along_worst_axis_1e-16_ohm_m2": null}, "ground_state": {"method": "r²SCAN", "program": "dft", "energy_above_hull_meV_per_atom": 0, "magnetic_order": "none"}, "notes_on_the_results": {"notes": ["The plasma frequency is 3.43 eV along a, 3.42 along b and 0.03 along c, with a root mean square of 2.79. On their own k-mesh, these sums have 0.25 states per eV and atom at the Fermi level.", "The resistivity times λ is 21.8 × 10⁻¹⁶ Ω m² along a, 22.2 along b and over 100000 along c, with a harmonic mean of 33.0. A product of over 999 isn't given as a value, since it is only rough, and the k-mesh's noise can make it far too low.", "A plasma frequency under 0.2 eV may be mostly the k-mesh's noise."]}, "run_times": {"this_property": ["r²SCAN single point with band energies (9 atoms, 240 k-points, bands at 72 k-points): 39 s on 4 vCPUs (Intel Xeon).", "r²SCAN single point with band energies, 4 runs (9 atoms, 240 k-points): from 11 s (bands at 176 k-points) to 26 s (bands at 476 k-points) on 16 vCPUs, summing to 70 s.", "BoltzTraP2, band interpolation and Boltzmann transport, 3 runs (9 atoms, 3 bands): from 3 s (72 irreducible k-points) to 4 s (476 irreducible k-points) on 4 vCPUs (AMD EPYC), summing to 10 s.", "Together these used 22 vCPU-minutes."]}}